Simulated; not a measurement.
{"series": "Local modes of an interstitial H paired with another defect, in zinc-blende GaAs", "what_changes": "the partner, with the pair's charge", "about": "These values are gathered from the members' own records, and the series may have further members that aren't given here. A pair of members is compared in the methods that have both. The methods disagree on it if two put it in opposite orders, each by more than any stated margin, and it's otherwise too close to tell if one is within that margin. Signs are counted likewise. A percentage is null where the mean size is within the margin. Agreement between methods doesn't show that they're right.", "quantities": [{"quantity": "the harmonic wavenumber of the highest local vibrational mode of the defect's light atoms and their neighbours, in cm⁻¹", "methods_and_checks": ["Plane-wave PAW DFT in VASP, by finite displacements, in cells of 64 to 224 sites. Each method relaxes the defect itself, on one fixed lattice. A mode counts as local only outside the host's phonon bands, so a defect with none may still vibrate faster than one whose mode lies in a gap between them. Another method's value is for the mode that is highest in r²SCAN, though it may not be that method's own highest. It's r²SCAN's value times their ratio, which may be from a smaller cell or fewer k-points. A small v is a vacancy. For modes of H, r²SCAN passed a check against 43 measured lines, mostly stretches, in Si, Ge, III–V and II–VI compounds and oxides. Taking the anharmonic fundamental where one is given, it was 3.3% off on average and 12% at worst, and its changes between defects in one host were 15% off, with the right sign in all 61 that were over 3%. Ten of those stretches have only a harmonic value, which was 5% too high on average. With the same anharmonic shifts, HSE06 was about 4% off (mostly too high), PBEsol 6% (mostly too low) and RPBE 3%."], "members": [{"member": "v_As–H_i(+2)", "note": "In r²SCAN it lies 476% above the host's phonon bands. The light atom with the largest share is H (99%), which is nearest to Ga at 1.61 Å.", "r²SCAN": 1641.0, "HSE06": 1638.0, "PBEsol": 1566.0, "RPBE": 1531.0}, {"member": "v_As–H_i(0)", "note": "In r²SCAN it lies 531% above the host's phonon bands. The light atom with the largest share is H (99%), which is nearest to Ga at 1.57 Å.", "r²SCAN": 1798.0, "HSE06": 1797.0, "PBEsol": 1696.0, "RPBE": 1728.0}, {"member": "v_Ga–H_i(-2)", "note": "In r²SCAN it lies 659% above the host's phonon bands. The light atom with the largest share is H (99%), which is nearest to As at 1.51 Å.", "r²SCAN": 2166.0, "HSE06": 2161.0, "PBEsol": 1983.0, "RPBE": 2061.0}, {"member": "H_i–H_i(0)", "note": "In r²SCAN it lies 1347% above the host's phonon bands. The light atom with the largest share is H (50%), which is nearest to H at 0.75 Å.", "r²SCAN": 4127.0, "HSE06": 4113.0, "PBEsol": 3787.0, "RPBE": 4026.0}, {"member": "Be_Ga–H_i(0)", "note": "In r²SCAN it lies 637% above the host's phonon bands. The light atom with the largest share is H (99%), which is nearest to As at 1.53 Å and Be at 1.73 Å.", "r²SCAN": 2101.0, "HSE06": 2135.0, "PBEsol": 1941.0, "RPBE": 1987.0}, {"member": "B_Ga–H_i(+1)", "note": "In r²SCAN it lies 606% above the host's phonon bands. The light atom with the largest share is H (99%), which is nearest to As at 1.54 Å and Ga at 1.90 Å. Its form may be metastable in r²SCAN.", "r²SCAN": 2014.0, "HSE06": 2055.0, "PBEsol": 1917.0, "RPBE": 1972.0}, {"member": "B_Ga–H_i(-1)", "note": "In r²SCAN it lies 760% above the host's phonon bands. The light atom with the largest share is H (92%), which is nearest to B at 1.20 Å.", "r²SCAN": 2454.0, "HSE06": 2448.0, "PBEsol": 2330.0, "RPBE": 2398.0}, {"member": "B_Ga–H_i(0)", "note": "In r²SCAN it lies 613% above the host's phonon bands. The light atom with the largest share is H (93%), which is nearest to B at 1.23 Å.", "r²SCAN": 2033.0, "HSE06": 2114.0, "PBEsol": 1878.0, "RPBE": 2014.0}, {"member": "C_As–H_i(0)", "note": "In r²SCAN it lies 881% above the host's phonon bands. The light atom with the largest share is H (93%), which is nearest to C at 1.11 Å.", "r²SCAN": 2798.0, "HSE06": 2880.0, "PBEsol": 2746.0, "RPBE": 2802.0}, {"member": "N_As–H_i(+1)", "note": "In r²SCAN it lies 1064% above the host's phonon bands. The light atom with the largest share is H (94%), which is nearest to N at 1.03 Å.", "r²SCAN": 3320.0, "HSE06": 3389.0, "PBEsol": 3209.0, "RPBE": 3263.0}, {"member": "N_As–H_i(0)", "note": "In r²SCAN it lies 913% above the host's phonon bands. The light atom with the largest share is H (93%), which is nearest to N at 1.05 Å.", "r²SCAN": 2889.0, "HSE06": 3017.0, "PBEsol": 2847.0, "RPBE": 2870.0}, {"member": "O_As–H_i(+2)", "note": "In r²SCAN it lies 1163% above the host's phonon bands. The light atom with the largest share is H (94%), which is nearest to O at 0.97 Å.", "r²SCAN": 3602.0, "HSE06": 3683.0, "PBEsol": 3435.0, "RPBE": 3504.0}, {"member": "O_As–H_i(0)", "note": "In r²SCAN it lies 633% above the host's phonon bands. The light atom with the largest share is H (99%), which is nearest to Ga at 1.54 Å.", "r²SCAN": 2090.0, "HSE06": 2097.0, "PBEsol": 1961.0, "RPBE": 2014.0}, {"member": "Mg_Ga–H_i(0)", "note": "In r²SCAN it lies 692% above the host's phonon bands. The light atom with the largest share is H (99%), which is nearest to As at 1.51 Å and Mg at 1.91 Å.", "r²SCAN": 2259.0, "HSE06": 2284.0, "PBEsol": 1985.0}, {"member": "Si_As–H_i(0)", "note": "In r²SCAN it lies 670% above the host's phonon bands. The light atom with the largest share is H (98%), which is nearest to Si at 1.53 Å and Ga at 1.70 Å.", "r²SCAN": 2196.0, "HSE06": 2201.0, "PBEsol": 2037.0, "RPBE": 2067.0}, {"member": "Si_Ga–H_i(0)", "note": "In r²SCAN it lies 569% above the host's phonon bands. The light atom with the largest share is H (97%), which is nearest to Si at 1.52 Å.", "r²SCAN": 1908.0, "HSE06": 1882.0, "PBEsol": 1779.0, "RPBE": 1832.0}, {"member": "S_As–H_i(0)", "note": "In r²SCAN it lies 506% above the host's phonon bands. The light atom with the largest share is H (99%), which is nearest to Ga at 1.61 Å.", "r²SCAN": 1728.0, "HSE06": 1700.0, "PBEsol": 1612.0, "RPBE": 1615.0}, {"member": "Cu_Ga–H_i(-1)", "note": "In r²SCAN it lies 605% above the host's phonon bands. The light atom with the largest share is H (99%), which is nearest to As at 1.54 Å and Cu at 1.71 Å.", "r²SCAN": 2010.0, "HSE06": 2116.0, "PBEsol": 1932.0, "RPBE": 1981.0}, {"member": "Zn_Ga–H_i(0)", "note": "In r²SCAN it lies 673% above the host's phonon bands. The light atom with the largest share is H (99%), which is nearest to As at 1.52 Å and Zn at 1.85 Å.", "r²SCAN": 2204.0, "HSE06": 2257.0, "PBEsol": 2081.0, "RPBE": 2136.0}, {"member": "Ga_As–H_i(-1)", "note": "In r²SCAN it lies 565% above the host's phonon bands. The light atom with the largest share is H (99%), which is nearest to Ga at 1.62 Å and Ga at 1.66 Å.", "r²SCAN": 1896.0, "HSE06": 1847.0, "PBEsol": 1669.0, "RPBE": 1638.0}, {"member": "As_Ga–H_i(+1)", "note": "In r²SCAN it lies 638% above the host's phonon bands. The light atom with the largest share is H (99%), which is nearest to As at 1.53 Å.", "r²SCAN": 2106.0, "HSE06": 2102.0, "PBEsol": 1914.0, "RPBE": 1957.0}, {"member": "As_Ga–H_i(-1)", "note": "In r²SCAN it lies 556% above the host's phonon bands. The light atom with the largest share is H (99%), which is nearest to As at 1.57 Å.", "r²SCAN": 1870.0, "HSE06": 1864.0, "PBEsol": 1693.0, "RPBE": 1734.0}, {"member": "Se_As–H_i(0)", "note": "In r²SCAN it lies 502% above the host's phonon bands. The light atom with the largest share is H (99%), which is nearest to Ga at 1.61 Å.", "r²SCAN": 1718.0, "HSE06": 1688.0, "PBEsol": 1596.0, "RPBE": 1605.0}, {"member": "Sn_Ga–H_i(0)", "note": "In r²SCAN it lies 409% above the host's phonon bands. The light atom with the largest share is H (100%), which is nearest to Sn at 1.83 Å.", "r²SCAN": 1452.0, "HSE06": 1428.0, "PBEsol": 1339.0, "RPBE": 1373.0}, {"member": "Te_As–H_i(0)", "note": "In r²SCAN it lies 497% above the host's phonon bands. The light atom with the largest share is H (99%), which is nearest to Ga at 1.61 Å.", "r²SCAN": 1704.0, "HSE06": 1670.0, "PBEsol": 1585.0, "RPBE": 1610.0}], "agreement": {"margin": 10.0, "all methods": {"on_each_member's_sign": {"agree": 25, "disagree": 0}, "on_each_pair's_order": {"agree": 276, "disagree": 14, "too_close_to_tell": 10}}, "HSE06 against r²SCAN": {"on_each_member's_sign": {"agree": 25, "disagree": 0}, "on_each_pair's_order": {"agree": 289, "disagree": 5, "too_close_to_tell": 6}, "mean_difference": 19.3, "mean_absolute_difference_as_percent_of_the_mean_size": 1.7, "mean_absolute_difference_in_changes_between_members_as_percent_of_their_mean_size": 8.2}, "PBEsol against r²SCAN": {"on_each_member's_sign": {"agree": 25, "disagree": 0}, "on_each_pair's_order": {"agree": 283, "disagree": 9, "too_close_to_tell": 8}, "mean_difference": -143.0, "mean_absolute_difference_as_percent_of_the_mean_size": 6.4, "mean_absolute_difference_in_changes_between_members_as_percent_of_their_mean_size": 10.7}, "RPBE against r²SCAN": {"on_each_member's_sign": {"agree": 24, "disagree": 0}, "on_each_pair's_order": {"agree": 258, "disagree": 8, "too_close_to_tell": 10}, "mean_difference": -87.8, "mean_absolute_difference_as_percent_of_the_mean_size": 3.9, "mean_absolute_difference_in_changes_between_members_as_percent_of_their_mean_size": 8.5}}}]}